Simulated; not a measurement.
{"series": "Adsorption of tBuNH2 on α-Al₂O₃(0001)", "what_changes": "how the surface is ended", "about": "These values are gathered from the members' own records, and the series may have further members that aren't given here. A pair of members is compared in the methods that have both. The methods disagree on it if two put it in opposite orders, each by more than any stated margin, and it's otherwise too close to tell if one is within that margin. Signs are counted likewise. A percentage is null where the mean size is within the margin. Agreement between methods doesn't show that they're right.", "quantities": [{"quantity": "adsorption energy, in eV", "methods_and_checks": ["Plane-wave PAW DFT, with one adsorbate in a periodic slab's cell. A learned potential proposed the poses, r²SCAN+rVV10 relaxed the best, and the other functionals took its lowest structure, which they relaxed again on metals and left as it was elsewhere, so another form may be lower in them. Each value is for the lowest structure found in which the adsorbate stays whole, counted from the clean slab and the free adsorbate, and is negative for binding. A member that reacted in every start, or in effect in its lowest structure, is missing. Reactions weren't searched for and no barrier was calculated, so a member with no remark on a lower product may be only metastable too. Members can also differ in their cell, as each one's coverage shows, and unlike surfaces in their slab's thickness and in how fully they're ended."], "members": [{"member": "bare α-Al₂O₃(0001)", "note": "0.7 per nm²; N bonded to the surface's Al at 1.97 Å", "r²SCAN+rVV10": -2.23, "rev-vdW-DF2": -2.05, "RPBE-D3": -2.06, "HSE06-D3": -2.33, "ωB97M-V": -2.24}, {"member": "fluorinated α-Al₂O₃(0001), with 15.3 bridging F per nm²", "note": "0.7 per nm²; no bond to the surface; its class is unchecked against measurements", "r²SCAN+rVV10": -0.38, "rev-vdW-DF2": -0.32, "RPBE-D3": -0.33, "HSE06-D3": -0.41, "ωB97M-V": -0.41}, {"member": "hydroxylated α-Al₂O₃(0001), with 15.3 bridging OH per nm²", "note": "0.7 per nm²; hydrogen-bonded; its class is unchecked against measurements", "r²SCAN+rVV10": -0.66, "rev-vdW-DF2": -0.61, "RPBE-D3": -0.66, "HSE06-D3": -0.69, "ωB97M-V": -0.67}], "agreement": {"margin": 0.05, "all methods": {"on_each_member's_sign": {"agree": 3, "disagree": 0}, "on_each_pair's_order": {"agree": 3, "disagree": 0}}, "rev-vdW-DF2 against r²SCAN+rVV10": {"on_each_member's_sign": {"agree": 3, "disagree": 0}, "on_each_pair's_order": {"agree": 3, "disagree": 0}, "mean_difference": 0.0967, "mean_absolute_difference_as_percent_of_the_mean_size": 8.9, "mean_absolute_difference_in_changes_between_members_as_percent_of_their_mean_size": 7.0}, "RPBE-D3 against r²SCAN+rVV10": {"on_each_member's_sign": {"agree": 3, "disagree": 0}, "on_each_pair's_order": {"agree": 3, "disagree": 0}, "mean_difference": 0.0733, "mean_absolute_difference_as_percent_of_the_mean_size": 6.7, "mean_absolute_difference_in_changes_between_members_as_percent_of_their_mean_size": 9.2}, "HSE06-D3 against r²SCAN+rVV10": {"on_each_member's_sign": {"agree": 3, "disagree": 0}, "on_each_pair's_order": {"agree": 3, "disagree": 0}, "mean_difference": -0.0533, "mean_absolute_difference_as_percent_of_the_mean_size": 4.9, "mean_absolute_difference_in_changes_between_members_as_percent_of_their_mean_size": 3.8}, "ωB97M-V against r²SCAN+rVV10": {"on_each_member's_sign": {"agree": 3, "disagree": 0}, "on_each_pair's_order": {"agree": 3, "disagree": 0}, "mean_difference": -0.0167, "mean_absolute_difference_as_percent_of_the_mean_size": 1.5, "mean_absolute_difference_in_changes_between_members_as_percent_of_their_mean_size": 1.1}}}]}